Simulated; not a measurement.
{"formula": "Ru4O3F9", "space_group": "P1", "property": "Bader charges", "method": {"name": "r²SCAN, with Bader's analysis of the density", "program": "our DFT code", "known_error": "In our tests on over 100 crystals, our DFT code's and VASP's mean charges of an element differed by 0.01 e in the median, and by about 0.3 e at most, in perchlorates, where our DFT code's match a calculation with all the electrons."}, "notes": ["Sites are numbered by element in the order of the structure's list, and are given only where an element's atoms differ by 0.05 e or more.", "A Bader charge is not an oxidation state: in a salt it's usually smaller, and in an alloy it also counts how the atoms share the space.", "Our own script averages the atoms' charges, and gives any maximum of the density on a bond between two like atoms of a non-metal or metalloid to those atoms.", "The remaining notes are on the crystal's structure and ground state.", "r²SCAN can choose the wrong magnetic order, or give one to a crystal that really has none."], "caution": "The crystal's structure or ground state is in some doubt; see the notes after the results.", "values": {"mean_charges_e": {"Ru": 1.98, "O": -0.75, "F": -0.63}, "charges_of_unlike_sites_e": {"Ru1": 1.98, "Ru2": 2.04, "Ru3": 1.91, "Ru4": 1.94, "Ru5": 1.99, "Ru6": 1.99, "Ru7": 1.99, "Ru8": 2.01}, "mean_basin_volumes_Å3": {"Ru": 11.2, "O": 12.6, "F": 12.3}}, "structure": {"cell": {"a": 4.93, "b": 5.384, "c": 16.608, "alpha": 85, "beta": 82.44, "gamma": 62.34}, "sites": [["Ru", "1a", 0, 0, 0], ["Ru", "1a", 0.0874, 0.1104, 0.6209], ["Ru", "1a", 0.2337, 0.2479, 0.2539], ["Ru", "1a", 0.3261, 0.3604, 0.8781], ["Ru", "1a", 0.4703, 0.5125, 0.5101], ["Ru", "1a", 0.6412, 0.6067, 0.1315], ["Ru", "1a", 0.7375, 0.7243, 0.7562], ["Ru", "1a", 0.8259, 0.8917, 0.3761], ["O", "1a", 0.1529, 0.8071, 0.5637], ["O", "1a", 0.1897, 0.2117, 0.9687], ["O", "1a", 0.4494, 0.0946, 0.3451], ["O", "1a", 0.6999, 0.3201, 0.5929], ["O", "1a", 0.9478, 0.5966, 0.8431], ["O", "1a", 1.0173, 0.4009, 0.1625], ["F", "1a", 0.0165, 1.0072, 0.2764], ["F", "1a", 0.0682, 0.4244, 0.6867], ["F", "1a", 0.2041, 0.846, 0.1014], ["F", "1a", 0.2488, 0.2731, 0.5261], ["F", "1a", 0.2635, 0.659, 0.4062], ["F", "1a", 0.3261, 0.6656, 0.941], ["F", "1a", 0.3735, 0.0385, 0.8145], ["F", "1a", 0.4492, 0.4898, 0.2308], ["F", "1a", 0.5194, 0.4902, 0.7775], ["F", "1a", 0.5215, 0.8827, 0.6545], ["F", "1a", 0.585, 0.9435, 0.1872], ["F", "1a", 0.6531, 0.3046, 0.0663], ["F", "1a", 0.6933, 0.7443, 0.4811], ["F", "1a", 0.7731, 0.1255, 0.9014], ["F", "1a", 0.7781, 0.7615, 0.0292], ["F", "1a", 0.8035, 0.2059, 0.4366], ["F", "1a", 0.8841, 0.5536, 0.3204], ["F", "1a", 0.9441, 0.9699, 0.725]], "relaxed_in": "r²SCAN", "starting_structure": "a guess, made by putting other elements into another crystal's structure, and relaxing or resizing it with learned potentials"}, "ground_state": {"method": "r²SCAN", "program": "our DFT code", "energy_above_hull_meV_per_atom": 4, "magnetic_order": "antiferromagnetic"}, "notes_on_the_results": {"notes": ["The remaining notes are on the crystal's structure and ground state.", "Without a U, the gap in r²SCAN of a compound with moments on an open d shell can be several times too narrow.", "The ground state leaves out spin–orbit coupling, which is strong on Ru, and can change or remove the moments, and with them the order and any gap."]}, "run_times": {"this_property": ["Our DFT code, r²SCAN single point with Bader charges (64 atoms, 56 k-points, spin-polarised): 12 min on 16 vCPUs (AMD EPYC)."]}}